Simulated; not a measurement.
{"subject": "Diffusion of F as an interstitial along the coincidence interface of Si-terminated NiSi2(111) with Ti-terminated TiN(111)", "series": ["Interstitials diffusing along the coincidence interface of Si-terminated NiSi2(111) with Ti-terminated TiN(111), in which the moving element changes", "Diffusion of F as an interstitial along interfaces of NiSi2 (fluorite), in which the liner or cap changes"], "method": "Plane-wave PAW r²SCAN, at a cutoff of 570 eV, with no spin–orbit coupling, zero-point energy, tunnelling or entropy. The periodic cell has 189 sites and one defect, 10.1 Å from its images. Its size is fixed, as are the atoms at its second interface, 16.0 Å away through the NiSi2 and 9.5 Å on the other side. The perfect crystal's cell has 96 sites, and meshes that are about as dense. A learned potential proposed the defect's forms and the hops between them, some of several atoms at once, from 4.5 Å into the NiSi2, where heights are negative, to 1.0 Å beyond the interface. The guest wasn't tried on the sites of the TiN or inside that, where it may lie lower. An optimiser of ours then relaxed on r²SCAN's forces the forms that might be lowest, and the forms and saddles of the lowest routes, aiming at 0.03 eV/Å, on 4 k-points and with a Gaussian smearing of 0.25 eV. Those runs had no spin. Hops in which atoms pass from site to site in a ring round the cell, or that take an antisite about half its width from the rest of the defect, were left out. Each relaxed hop was traced from end to end, in steps that move no atom by more than about 1 Å, so a short one may have no points but its ends and its top. No frequencies were calculated. Each energy is a single point on 27 k-points, with a search for lower electronic states, extrapolated from a smearing of 0.15 eV. There the program solves a few k-points and interpolates to the rest, and the search's trials take a coarser mesh. The other methods are such single points on r²SCAN's deciding structures, on 27 k-points, scaled to their own volume of NiSi2: PBEsol (510 eV, lengths × 1.0007) and RPBE (510 eV, lengths × 1.0174). Lengths, charges and moments are r²SCAN's. A route is a chain of hops that carries F on without end, at least partly along the named direction, and its migration barrier is its highest point over that defect's lowest form. Each migration barrier counts from the lowest state in its own cell, so where the interface binds the mover it can have a higher one than the crystal and still carry more.", "known_errors": "In random cases without a gap, a second search, twice as hard and on another potential, changed the easiest direction's value by 0.03 eV on average (2% of the mean value), and by over 0.1 eV in 4 of 32, and the other direction's by 0.02 eV on average (1% of the mean value), and by over 0.1 eV in 3 of 32. In tests, mostly of metals' grain boundaries, a new search in a cell of about twice the area changed the easiest direction's value by 0.15 eV on average (8% of the mean value), and by over 0.1 eV in 7 of 12, and the other direction's by 0.13 eV on average (6% of the mean value), and by over 0.1 eV in 3 of 11. One ordered boundary or interface at 0 K isn't a real one, which is more disordered and has many routes. ", "lab_check": "This sort missed its lab check, of activation energies along wires' interfaces. Differences between liners or caps were off by 0.39 eV, or 128% of their measured size. Real liners and caps are often amorphous, and ours are crystals.", "clean_interface": {"method": "r²SCAN", "surface_cells_of_wire_and_partner": [7, 12], "angle_between_their_shortest_lattice_vectors_deg": 10.9, "wire_strain_percent": 0, "partner_principal_strains_percent": [-2.8, -2.8], "wire_thickness_A": 16.0, "partner_thickness_A": 9.5, "wire_atoms_in_a_full_layer": 21, "wire_atoms_added_at_the_interface": 0, "wires_outer_layers": [{"atoms": 21, "spacing_from_the_partners_first_layer_A": 2.79}], "pairs_across_the_interface": {"Ni-N": {"shortest_A": 3.99}, "Ni-Ti": {"shortest_A": 2.99, "within_3.41_A": {"pairs_per_nm2": 13.7, "mean_A": 3.09}}, "Si-N": {"shortest_A": 3.36}, "Si-Ti": {"shortest_A": 2.43, "within_3.25_A": {"pairs_per_nm2": 27.3, "mean_A": 2.75}}}, "a_layer_of_the_wire": "It has 3 planes, over which its values are means. The outermost plane is 2.09 Å from the partner's first layer.", "work_of_separation_J_m2": 3.46, "work_of_adhesion_against_a_perfect_face_J_m2": 3.46, "work_of_parting_one_layer_within_the_wire_J_m2": 2.17, "found_by": "learned potentials' searches over translations and the number of the wire's formula units, with the lowest forms relaxed in r²SCAN. The orientation and termination were chosen, and the interface was kept sharp."}, "in_the_perfect_crystal": [{"defect": "F as an interstitial", "searched": {"PET-MAD": {"starts": 23, "forms": 2, "paths": 15}, "r²SCAN": {"forms": 2, "paths": 3, "further_tops_looked_at": 4}}, "forms": [{"form": "A", "F": {"neighbours_A": {"Si": [2.35, 2.35, 2.35, 2.35, 2.35, 2.35, 2.35, 2.35], "Ni": [2.76, 2.76, 2.76, 2.76, 2.76, 2.76]}, "next_atom_beyond_those_A": 4.48, "Voronoi_volume_A3": 10.1, "Bader_charge_e": -0.89}, "over_the_lowest_form_eV": {"r²SCAN": 0.0}}, {"form": "B", "F": {"neighbours_A": {"Si": [1.77, 1.78], "Ni": [2.04]}, "next_atom_beyond_those_A": 2.53, "Voronoi_volume_A3": 12.3, "Bader_charge_e": -1.0}, "over_the_lowest_form_eV": {"r²SCAN": 0.82}}], "main_hops": [{"hop": 1, "between_forms": ["B", "B"], "atoms_that_move_A": [["F", 1.96], ["Si", 0.89]], "F_at_the_top": {"neighbours_A": {"Si": [1.74, 1.91], "Ni": [2.16]}, "next_atom_beyond_those_A": 2.5, "Voronoi_volume_A3": 11.3, "Bader_charge_e": -1.0}, "top_over_its_two_ends_eV": {"r²SCAN": [0.15, 0.15]}, "top_over_the_lowest_form_eV": {"r²SCAN": 0.98}}], "lowest_route_in_any_direction": {"hops_in_a_repeat": 2, "repeat_A": 3.8, "highest_hop": 1, "migration_barrier_eV": {"r²SCAN": 0.98, "PBEsol": 1.16, "RPBE": 0.91}}}], "at_the_interface": [{"defect": "F as an interstitial", "searched": {"PET-MAD": {"starts": 107, "forms": 30, "paths": 69}, "r²SCAN": {"forms": 6, "paths": 5, "further_tops_looked_at": 4}}, "forms": [{"form": "A", "F": {"height_A": 0.12, "neighbours_A": {"Ti": [1.97, 2.02, 2.04]}, "next_atom_beyond_those_A": 2.49, "Voronoi_volume_A3": 11.6, "Bader_charge_e": -0.83}, "over_the_lowest_form_eV": {"r²SCAN": 0.0}}, {"form": "B", "F": {"height_A": 0.17, "neighbours_A": {"Ti": [2.0, 2.0, 2.0]}, "next_atom_beyond_those_A": 2.67, "Voronoi_volume_A3": 11.6, "Bader_charge_e": -0.84}, "atoms_between_sites": ["F", "Si"], "host_atoms_well_off_their_sites": 1, "over_the_lowest_form_eV": {"r²SCAN": 0.02}}, {"form": "C", "F": {"height_A": 0.12, "neighbours_A": {"Ti": [1.96, 2.01, 2.07]}, "next_atom_beyond_those_A": 2.61, "Voronoi_volume_A3": 11.9, "Bader_charge_e": -0.83}, "atoms_between_sites": ["F", "Ni", "Si"], "host_atoms_well_off_their_sites": 2, "over_the_lowest_form_eV": {"r²SCAN": 0.42}}, {"form": "D", "F": {"height_A": 0.14, "neighbours_A": {"Ti": [2.0, 2.0, 2.0], "Ni": [2.23]}, "next_atom_beyond_those_A": 2.67, "Voronoi_volume_A3": 10.7, "Bader_charge_e": -0.85}, "over_the_lowest_form_eV": {"r²SCAN": 1.21}}, {"form": "E", "F": {"height_A": -0.13, "neighbours_A": {"Ti": [1.99, 2.1, 2.11]}, "next_atom_beyond_those_A": 2.36, "Voronoi_volume_A3": 12.7, "Bader_charge_e": -0.84}, "atoms_between_sites": ["F", "Si"], "host_atoms_well_off_their_sites": 1, "over_the_lowest_form_eV": {"r²SCAN": 1.26}}, {"form": "F", "F": {"height_A": 0.09, "neighbours_A": {"Ti": [1.94, 2.03, 2.1], "Ni": [2.14], "N": [2.33]}, "next_atom_beyond_those_A": 2.55, "Voronoi_volume_A3": 10.9, "Bader_charge_e": -0.83}, "over_the_lowest_form_eV": {"r²SCAN": 1.77}}], "main_hops": [{"hop": 1, "between_forms": ["A", "E"], "atoms_that_move_A": [["Si", 1.91], ["F", 1.54]], "F_at_the_top": {"height_A": -0.12, "neighbours_A": {"Ti": [1.96, 1.99]}, "next_atom_beyond_those_A": 2.5, "Voronoi_volume_A3": 12.8, "Bader_charge_e": -0.84}, "top_over_its_two_ends_eV": {"r²SCAN": [1.59, 0.33]}, "top_over_the_lowest_form_eV": {"r²SCAN": 1.59}}, {"hop": 2, "between_forms": ["F", "C"], "atoms_that_move_A": [["F", 1.68], ["Si", 0.92]], "F_at_the_top": {"height_A": 0.06, "neighbours_A": {"Ti": [1.94, 2.05, 2.1], "Ni": [2.14], "N": [2.35]}, "next_atom_beyond_those_A": 2.57, "Voronoi_volume_A3": 11.1, "Bader_charge_e": -0.83}, "top_over_its_two_ends_eV": {"r²SCAN": [0.03, 1.38]}, "top_over_the_lowest_form_eV": {"r²SCAN": 1.8}}, {"hop": 3, "between_forms": ["A", "F"], "atoms_that_move_A": [["F", 1.57]], "F_at_the_top": {"height_A": 0.03, "neighbours_A": {"Ti": [1.93, 1.99], "Ni": [2.1]}, "next_atom_beyond_those_A": 2.37, "Voronoi_volume_A3": 11.2, "Bader_charge_e": -0.83}, "top_over_its_two_ends_eV": {"r²SCAN": [1.83, 0.06]}, "top_over_the_lowest_form_eV": {"r²SCAN": 1.83}}, {"hop": 4, "between_forms": ["A", "D"], "atoms_that_move_A": [["F", 2.87]], "F_at_the_top": {"height_A": -0.22, "neighbours_A": {"Ti": [2.03, 2.04, 2.49], "Si": [2.12], "Ni": [2.3], "N": [2.53]}, "next_atom_beyond_those_A": 2.88, "Voronoi_volume_A3": 11.8, "Bader_charge_e": -0.87}, "top_over_its_two_ends_eV": {"r²SCAN": [1.9, 0.69]}, "top_over_the_lowest_form_eV": {"r²SCAN": 1.9}}], "lowest_route_along_[-101]": {"hops_in_a_repeat": 6, "repeat_A": {"[-101]": 7.62, "[1-21]": 6.6}, "highest_hop": 4, "migration_barrier_eV": {"r²SCAN": 1.9, "PBEsol": 1.75, "RPBE": 1.64}}, "lowest_route_along_[1-21]": {"hops_in_a_repeat": 6, "repeat_A": {"[-101]": 7.62, "[1-21]": 6.6}, "highest_hop": 4, "migration_barrier_eV": {"r²SCAN": 1.9, "PBEsol": 1.75, "RPBE": 1.64}}}], "result": {"in the perfect crystal": {"migration_barrier_eV": {"r²SCAN": 0.98, "PBEsol": 1.16, "RPBE": 0.91}}, "along [-101]": {"migration_barrier_eV": {"r²SCAN": 1.9, "PBEsol": 1.75, "RPBE": 1.64}}, "along [1-21]": {"migration_barrier_eV": {"r²SCAN": 1.9, "PBEsol": 1.75, "RPBE": 1.64}}, "segregation_energy_eV_negative_if_bound": {"r²SCAN": -2.59, "PBEsol": -2.09, "RPBE": -2.26}, "easiest_top_over_the_lowest_state_in_the_perfect_crystal_eV": {"r²SCAN": -0.68, "PBEsol": -0.34, "RPBE": -0.62}, "easiest_direction_less_the_perfect_crystal_eV": {"r²SCAN": 0.93, "PBEsol": 0.59, "RPBE": 0.74}, "agreement": "The methods agree on the sign. In r²SCAN, PBEsol and RPBE the migration barrier is higher along the interface. They span 0.34 eV, or 37% of the largest.", "with_the_segregation_energy_counted": {"about": "That difference plus the segregation energy is the change in the activation energy of the flux that this defect carries, while it's dilute and in equilibrium with the perfect crystal. A strongly bound one soon fills its sites, and then gains less. Another defect may carry more.", "easiest_direction_less_the_perfect_crystal_eV": {"r²SCAN": -1.66, "PBEsol": -1.5, "RPBE": -1.52}, "agreement": "The methods agree on the sign. In r²SCAN, PBEsol and RPBE that flux has a lower activation energy along the interface. They span 0.16 eV, or 10% of the largest."}, "log10_rates": {"about": "The common logarithm of (kT/h) exp(−E/kT), per second, with that migration barrier as E. The prefactor is assumed, and entropies and correlation are left out, so it may be off by a few powers of ten. It's for a defect that is already there.", "at_100_C": {"easiest direction": {"r²SCAN": -12.8, "PBEsol": -10.7, "RPBE": -9.3, "spread": 3.5}, "perfect crystal": {"r²SCAN": -0.3, "PBEsol": -2.8, "RPBE": 0.6, "spread": 3.4}}, "at_400_C": {"easiest direction": {"r²SCAN": -1.1, "PBEsol": 0.0, "RPBE": 0.9, "spread": 2.0}, "perfect crystal": {"r²SCAN": 5.8, "PBEsol": 4.5, "RPBE": 6.3, "spread": 1.8}}}}, "structures": {"of": "F as an interstitial, at the interface, relaxed in r²SCAN", "cell_A": [[9.52, 3.2978, 0.0], [-7.616, 6.5957, 0.0], [0.0, 0.0, 25.4852]], "interface_at_z_A": 12.74, "symbols": "Si Si Si Si Si Si Si Ni Ni Ni Ni Ni Ni Ni Si Si Si Si Si Si Si N N N N N N N N N N N N Ti Ti Ti Ti Ti Ti Ti Ti Ti Ti Ti Ti Si Si Si Si Si Si Si Ni Ni Ni Ni Ni Ni Ni Si Si Si Si Si Si Si Si Si Si Si Si Si Si Ni Ni Ni Ni Ni Ni Ni Si Si Si Si Si Si Si Si Si Si Si Si Si Si Ni Ni Ni Ni Ni Ni Ni Si Si Si Si Si Si Si Si Si Si Si Si Si Si Ni Ni Ni Ni Ni Ni Ni Si Si Si Si Si Si Si Ti Ti Ti Ti Ti Ti Ti Ti Ti Ti Ti Ti N N N N N N N N N N N N Ti Ti Ti Ti Ti Ti Ti Ti Ti Ti Ti Ti N N N N N N N N N N N N Ti Ti Ti Ti Ti Ti Ti Ti Ti Ti Ti Ti F", "lowest_form_A": [[1.29, 8.69, 23.22], [-2.55, 2.26, 23.27], [-4.46, 5.4, 23.24], [1.12, 2.34, 23.24], [-0.52, 5.67, 23.22], [5.2, 2.33, 23.24], [3.0, 5.61, 23.22], [-0.62, 7.78, 24.16], [5.04, 4.51, 23.9], [3.16, 7.72, 24.16], [-0.69, 1.12, 23.9], [-2.49, 4.45, 23.9], [3.16, 1.16, 23.7], [1.22, 4.47, 24.16], [6.96, 3.38, 24.75], [5.09, 6.66, 24.75], [-6.36, 6.67, 24.65], [-0.66, 3.34, 24.75], [-2.57, 6.65, 24.65], [3.17, 3.35, 24.65], [1.26, 6.66, 24.87], [-0.64, 4.45, 20.0], [3.16, 1.16, 19.83], [2.24, 3.92, 19.96], [1.26, 6.66, 20.04], [-1.6, 7.17, 19.96], [5.09, 3.35, 19.92], [4.12, 6.12, 20.0], [7.91, 2.81, 20.0], [-2.55, 2.26, 19.97], [-3.52, 4.99, 19.92], [-6.39, 5.58, 19.96], [0.3, 1.74, 19.92], [-0.97, 2.77, 21.22], [-4.78, 6.15, 20.97], [1.93, 2.24, 20.97], [0.98, 4.98, 21.21], [-1.94, 5.49, 21.11], [4.71, 1.68, 20.97], [3.86, 4.47, 21.11], [-0.06, 7.73, 21.21], [6.62, 3.93, 21.22], [-3.79, 3.37, 21.22], [2.85, 7.26, 21.21], [-0.06, 0.11, 21.11], [3.13, 7.79, 0.9], [-0.67, 1.18, 0.75], [-2.56, 4.49, 0.75], [3.14, 1.19, 0.64], [1.23, 4.5, 0.9], [-0.66, 7.79, 0.9], [5.04, 4.5, 0.75], [1.23, 6.7, 1.7], [6.94, 3.43, 1.59], [5.07, 6.69, 1.58], [-6.38, 6.74, 1.55], [-0.7, 3.37, 1.59], [-2.61, 6.68, 1.55], [3.18, 3.37, 1.54], [1.24, 8.92, 2.35], [-2.58, 2.3, 2.39], [-4.5, 5.6, 2.34], [1.25, 2.32, 2.34], [-0.7, 5.59, 2.36], [5.05, 2.29, 2.34], [3.16, 5.58, 2.35], [5.03, 6.73, 3.91], [-6.4, 6.76, 3.89], [-0.7, 3.42, 3.92], [-2.61, 6.72, 3.89], [3.15, 3.41, 3.88], [1.21, 6.73, 3.96], [6.93, 3.45, 3.91], [3.12, 5.61, 4.66], [1.22, 8.95, 4.66], [-2.62, 2.34, 4.72], [-4.53, 5.63, 4.67], [1.23, 2.38, 4.67], [-0.7, 5.62, 4.68], [5.06, 2.32, 4.67], [3.1, 7.82, 5.46], [-0.67, 1.26, 5.41], [-2.62, 4.56, 5.44], [3.12, 1.25, 5.45], [1.21, 4.56, 5.49], [-0.67, 7.83, 5.47], [5.0, 4.52, 5.46], [-2.64, 2.38, 7.02], [-4.54, 5.69, 7.02], [1.23, 2.39, 7.02], [-0.7, 5.68, 7.02], [5.01, 2.35, 7.02], [3.08, 5.65, 7.0], [1.22, 8.96, 7.0], [4.94, 4.56, 7.76], [3.08, 7.84, 7.77], [-0.69, 1.28, 7.67], [-2.62, 4.62, 7.73], [3.12, 1.28, 7.72], [1.2, 4.61, 7.83], [-0.66, 7.85, 7.79], [5.0, 6.79, 8.52], [-6.37, 6.8, 8.59], [-0.7, 3.46, 8.46], [-2.66, 6.85, 8.68], [3.05, 3.38, 8.74], [1.22, 6.78, 8.7], [6.89, 3.49, 8.42], [-0.79, 1.32, 9.98], [-2.58, 4.62, 9.98], [3.05, 1.09, 11.72], [1.19, 4.59, 10.19], [-0.68, 7.91, 10.13], [4.86, 4.58, 10.1], [3.09, 7.91, 10.15], [6.81, 3.58, 10.63], [5.03, 6.78, 10.77], [-6.65, 6.8, 10.8], [-0.78, 3.5, 10.7], [-2.46, 6.87, 11.04], [2.96, 3.49, 11.16], [1.2, 6.8, 11.08], [-2.6, 2.37, 11.64], [-3.77, 5.26, 11.92], [0.86, 2.32, 11.66], [-0.68, 5.59, 11.66], [5.08, 2.65, 11.67], [3.16, 5.73, 11.69], [0.9, 9.11, 11.61], [-4.75, 6.15, 13.95], [-0.94, 2.85, 13.71], [-1.92, 5.57, 13.86], [4.75, 1.65, 13.88], [1.94, 2.26, 13.88], [0.97, 5.01, 13.7], [0.01, 7.69, 13.74], [3.8, 4.41, 13.81], [2.79, 7.09, 13.83], [-0.02, 0.1, 13.79], [6.68, 3.86, 13.66], [-3.84, 3.36, 13.75], [-3.17, 6.63, 15.06], [0.62, 3.37, 14.96], [-0.3, 6.08, 14.98], [6.37, 2.24, 14.93], [3.52, 2.79, 15.01], [2.53, 5.51, 15.01], [1.56, 8.3, 14.95], [5.4, 4.98, 14.91], [-5.11, 4.43, 14.98], [1.55, 0.63, 15.02], [-1.29, 1.18, 14.91], [-2.24, 3.89, 14.94], [-3.5, 4.98, 16.22], [0.28, 1.71, 16.19], [-0.64, 4.44, 16.18], [-1.58, 7.19, 16.2], [3.17, 1.16, 16.23], [2.22, 3.91, 16.2], [1.26, 6.64, 16.22], [5.09, 3.36, 16.18], [4.13, 6.09, 16.2], [-6.38, 5.54, 16.21], [7.91, 2.8, 16.16], [-2.54, 2.24, 16.14], [-1.89, 5.53, 17.47], [1.88, 2.26, 17.45], [0.94, 5.0, 17.48], [0.0, 7.75, 17.47], [4.78, 1.71, 17.46], [3.81, 4.46, 17.46], [2.84, 7.2, 17.47], [6.66, 3.91, 17.46], [-3.81, 3.34, 17.47], [-4.78, 6.08, 17.46], [-0.04, 0.05, 17.46], [-0.98, 2.8, 17.46], [-2.23, 3.9, 18.74], [1.56, 0.6, 18.69], [0.61, 3.38, 18.74], [-0.32, 6.1, 18.77], [-3.17, 6.64, 18.69], [3.48, 2.82, 18.69], [2.52, 5.56, 18.77], [6.37, 2.26, 18.73], [5.38, 5.01, 18.74], [-5.11, 4.43, 18.74], [1.57, 8.3, 18.77], [-1.28, 1.16, 18.74], [-6.3, 5.46, 12.86]], "top_of_the_easiest_route_A": [[1.29, 8.69, 23.22], [-2.55, 2.26, 23.27], [-4.46, 5.4, 23.24], [1.12, 2.34, 23.24], [-0.52, 5.67, 23.22], [5.2, 2.33, 23.24], [3.0, 5.61, 23.22], [-0.62, 7.78, 24.16], [5.04, 4.51, 23.9], [3.16, 7.72, 24.16], [-0.69, 1.12, 23.9], [-2.49, 4.45, 23.9], [3.16, 1.16, 23.7], [1.22, 4.47, 24.16], [6.96, 3.38, 24.75], [5.09, 6.66, 24.75], [-6.36, 6.67, 24.65], [-0.66, 3.34, 24.75], [-2.57, 6.65, 24.65], [3.17, 3.35, 24.65], [1.26, 6.66, 24.87], [-0.64, 4.45, 20.0], [3.16, 1.16, 19.83], [2.24, 3.92, 19.96], [1.26, 6.66, 20.04], [-1.6, 7.17, 19.96], [5.09, 3.35, 19.92], [4.12, 6.12, 20.0], [7.91, 2.81, 20.0], [-2.55, 2.26, 19.97], [-3.52, 4.99, 19.92], [-6.39, 5.58, 19.96], [0.3, 1.74, 19.92], [-0.97, 2.77, 21.22], [-4.78, 6.15, 20.97], [1.93, 2.24, 20.97], [0.98, 4.98, 21.21], [-1.94, 5.49, 21.11], [4.71, 1.68, 20.97], [3.86, 4.47, 21.11], [-0.06, 7.73, 21.21], [6.62, 3.93, 21.22], [-3.79, 3.37, 21.22], [2.85, 7.26, 21.21], [-0.06, 0.11, 21.11], [3.12, 7.76, 0.9], [-0.68, 1.16, 0.75], [-2.57, 4.47, 0.74], [3.14, 1.17, 0.64], [1.22, 4.48, 0.9], [-0.67, 7.77, 0.9], [5.04, 4.48, 0.74], [1.22, 6.67, 1.69], [6.93, 3.41, 1.59], [5.06, 6.66, 1.58], [-6.38, 6.71, 1.53], [-0.71, 3.34, 1.59], [-2.62, 6.66, 1.53], [3.16, 3.35, 1.52], [1.23, 8.9, 2.34], [-2.59, 2.28, 2.39], [-4.5, 5.58, 2.32], [1.24, 2.29, 2.31], [-0.71, 5.56, 2.35], [5.03, 2.26, 2.32], [3.14, 5.56, 2.33], [5.01, 6.68, 3.9], [-6.41, 6.7, 3.87], [-0.72, 3.37, 3.9], [-2.63, 6.67, 3.87], [3.12, 3.37, 3.86], [1.18, 6.68, 3.96], [6.9, 3.41, 3.91], [3.1, 5.58, 4.64], [1.19, 8.9, 4.65], [-2.63, 2.3, 4.73], [-4.54, 5.59, 4.64], [1.22, 2.31, 4.63], [-0.74, 5.56, 4.67], [5.01, 2.27, 4.64], [3.09, 7.78, 5.42], [-0.69, 1.2, 5.39], [-2.65, 4.51, 5.47], [3.1, 1.19, 5.43], [1.19, 4.49, 5.44], [-0.72, 7.78, 5.43], [4.97, 4.47, 5.43], [-2.67, 2.32, 7.03], [-4.55, 5.63, 6.99], [1.21, 2.3, 6.97], [-0.76, 5.61, 7.0], [4.95, 2.29, 6.98], [3.05, 5.59, 6.98], [1.18, 8.9, 6.98], [4.89, 4.49, 7.73], [3.07, 7.8, 7.72], [-0.7, 1.21, 7.65], [-2.67, 4.56, 7.79], [3.08, 1.2, 7.72], [1.17, 4.5, 7.75], [-0.75, 7.79, 7.72], [4.95, 6.71, 8.49], [-6.38, 6.72, 8.62], [-0.75, 3.42, 8.44], [-2.7, 6.78, 8.74], [3.02, 3.29, 8.69], [1.16, 6.72, 8.49], [6.86, 3.42, 8.36], [-0.74, 1.28, 9.88], [-2.68, 4.59, 10.12], [3.02, 1.17, 11.77], [1.15, 4.42, 10.09], [-0.75, 7.8, 10.1], [4.81, 4.49, 10.05], [3.04, 7.8, 10.06], [6.77, 3.51, 10.55], [4.96, 6.64, 10.74], [-6.57, 6.67, 10.93], [-0.83, 3.42, 10.7], [-2.6, 6.75, 11.14], [2.96, 3.4, 11.09], [1.15, 6.58, 10.7], [-2.65, 2.33, 11.63], [-4.52, 5.34, 11.66], [0.84, 2.31, 11.67], [-0.67, 5.56, 11.62], [5.09, 2.58, 11.65], [3.04, 5.61, 11.62], [0.82, 9.79, 11.81], [-4.77, 6.15, 13.93], [-0.94, 2.81, 13.7], [-1.92, 5.57, 13.83], [4.74, 1.66, 13.88], [1.93, 2.27, 13.89], [0.97, 5.0, 13.75], [-0.02, 7.71, 13.82], [3.8, 4.42, 13.79], [2.88, 7.16, 13.84], [0.04, 0.06, 13.9], [6.7, 3.86, 13.67], [-3.86, 3.35, 13.74], [-3.18, 6.62, 15.03], [0.62, 3.38, 14.96], [-0.32, 6.08, 14.98], [6.36, 2.25, 14.97], [3.52, 2.81, 15.01], [2.54, 5.55, 14.99], [1.57, 8.29, 15.02], [5.4, 4.99, 14.91], [-5.09, 4.44, 15.0], [1.59, 0.64, 15.05], [-1.27, 1.16, 14.95], [-2.24, 3.89, 14.91], [-3.49, 4.98, 16.2], [0.3, 1.73, 16.2], [-0.64, 4.44, 16.17], [-1.59, 7.19, 16.22], [3.17, 1.16, 16.23], [2.22, 3.92, 16.2], [1.25, 6.64, 16.22], [5.1, 3.37, 16.18], [4.13, 6.1, 16.2], [-6.36, 5.55, 16.24], [7.92, 2.8, 16.21], [-2.55, 2.25, 16.15], [-1.9, 5.53, 17.47], [1.88, 2.28, 17.46], [0.94, 5.01, 17.48], [-0.0, 7.74, 17.48], [4.78, 1.72, 17.46], [3.81, 4.47, 17.46], [2.84, 7.2, 17.48], [6.66, 3.92, 17.47], [-3.81, 3.34, 17.46], [-4.77, 6.09, 17.46], [-0.03, 0.06, 17.47], [-0.98, 2.81, 17.46], [-2.23, 3.9, 18.74], [1.56, 0.61, 18.69], [0.61, 3.38, 18.74], [-0.32, 6.1, 18.77], [-3.17, 6.64, 18.69], [3.49, 2.83, 18.69], [2.52, 5.56, 18.77], [6.36, 2.26, 18.74], [5.38, 5.01, 18.74], [-5.1, 4.43, 18.74], [1.57, 8.29, 18.78], [-1.28, 1.16, 18.75], [-7.98, 4.63, 12.52]]}, "run_times": ["search for forms and paths on the learned potential PET-MAD (190 atoms): 2,823 s on 16 vCPUs (Intel Xeon).", "r²SCAN relaxations of forms, paths and saddles in the DFT code, 5 runs (190 atoms): 30 to 144 s each on one H100.", "force constants on the learned potential PET-MAD, from which DFT's optimiser starts, 4 runs (190 atoms): 112 to 261 s each on 8 vCPUs (AMD EPYC, Intel Xeon).", "search for forms and paths on the learned potential PET-MAD, 11 runs (97 to 190 atoms): 3 to 619 s each on 8 vCPUs (AMD EPYC, Intel Xeon).", "r²SCAN single point, with a search for lower electronic states, in the DFT code, 11 runs (189 to 190 atoms): 66 to 80 s each on one H100.", "PBEsol stresses of the perfect crystal, for its lattice, in the DFT code (3 atoms): 6 s on 16 vCPUs (AMD EPYC).", "PBEsol single point, with a search for lower electronic states, in the DFT code, 4 runs (189 to 190 atoms): 29 to 42 s each on one H100.", "RPBE stresses of the perfect crystal, for its lattice, in the DFT code (3 atoms): 6 s on 16 vCPUs (AMD EPYC).", "RPBE single point, with a search for lower electronic states, in the DFT code, 4 runs (189 to 190 atoms): 32 to 38 s each on one H100.", "r²SCAN relaxations of forms, paths and saddles in the DFT code, 9 runs (97 atoms): 71 to 2,772 s each on 8 vCPUs (AMD EPYC 9755, Intel Xeon).", "r²SCAN single point, with a search for lower electronic states, in the DFT code, 4 runs (96 to 97 atoms): 545 to 783 s each on 8 vCPUs (AMD EPYC 9755, Intel Xeon).", "PBEsol single point, with a search for lower electronic states, in the DFT code, 3 runs (96 to 97 atoms): 253 to 388 s each on 8 vCPUs (AMD EPYC, AMD EPYC 9755, Intel Xeon).", "RPBE single point, with a search for lower electronic states, in the DFT code, 3 runs (96 to 97 atoms): 268 to 414 s each on 8 vCPUs (AMD EPYC, Intel Xeon)."]}